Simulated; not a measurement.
{"formula": "Ba2AuS3", "space_group": "Immm", "property": "plasma frequency and Fermi velocity", "method": {"name": "r²SCAN+rVV10", "program": "The DFT code and BoltzTraP2 26.3.1", "known_error": "In our tests on 28 metals, its plasma frequencies missed the measured ones by 13% in the median and were mostly too high, most of all in the magnets Fe and FeSn, at 1.7 and 2.6 times the measured."}, "notes": ["BoltzTraP2 interpolated the bands from 523 irreducible k-points. The sums over the Fermi surface are at 300 K, without spin–orbit coupling. The plasma frequency is Drude's, unscreened. All electrons are taken to have one mean free path λ, which isn't calculated. Correlations that make electrons heavier are left out."], "caution": "Some of these results are doubtful; see the notes after them.", "structure": {"cell": {"a": 4.267, "b": 5.01, "c": 15.538}, "sites": [["Ba", "4i", 0, 0, 0.3554], ["Au", "2a", 0, 0, 0], ["S", "2d", 0.5, 0, 0.5], ["S", "4i", 0, 0, 0.1548]], "relaxed_in": "r²SCAN+rVV10", "starting_structure": "a guess, made by putting other elements into another crystal's structure, and relaxing or resizing it with learned potentials"}, "values": {"plasma_frequency_eV": 2.93, "rms_fermi_velocity_1e5_m_per_s": 11.2, "resistivity_times_mean_free_path_1e-16_ohm_m2": 63.9, "lowest_plasma_frequency_eV": 0.28, "highest_plasma_frequency_eV": 5.06, "resistivity_times_mean_free_path_along_best_axis_1e-16_ohm_m2": 21.5, "resistivity_times_mean_free_path_along_worst_axis_1e-16_ohm_m2": null}, "ground_state": {"method": "r²SCAN+rVV10", "program": "dft", "energy_above_hull_meV_per_atom": 0, "magnetic_order": "none"}, "notes_on_the_results": {"notes": ["The plasma frequency is 5.06 eV along b, 0.35 along c and 0.28 along a, with a root mean square of 2.93. On their own k-mesh, these sums have 0.073 states per eV and atom at the Fermi level.", "The resistivity times λ is 21.5 × 10⁻¹⁶ Ω m² along b, 4200 along c and 6800 along a, with a harmonic mean of 63.9. A product of over 999 isn't given as a value, since it is only rough, and the k-mesh's noise can make it far too low.", "Its free electrons move almost only along one direction. Such a metal often opens a gap by a Peierls distortion, which needs a larger cell or less symmetry than the relaxation allows."]}, "run_times": {"this_property": ["r²SCAN+rVV10 single point with band energies (6 atoms, 288 k-points, bands at 80 k-points): 15 s on 4 vCPUs (AMD EPYC).", "r²SCAN+rVV10 single point with band energies, 4 runs (6 atoms, 288 k-points): from 9 s (bands at 249 k-points) to 10 s (bands at 320 k-points) on 16 vCPUs (AMD EPYC), summing to 38 s.", "BoltzTraP2, band interpolation and Boltzmann transport, 3 runs (6 atoms, 1 band): from 2 s (80 irreducible k-points) to 3 s (523 irreducible k-points) on 4 vCPUs (AMD EPYC), summing to 7 s.", "Together these used 12 vCPU-minutes."]}}